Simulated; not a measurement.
{"series": "Diffusion of S along grain boundaries of Ag (fcc)", "what_changes": "the boundary", "about": "These values are gathered from the members' own records, and the series may have further members that aren't given here. A pair of members is compared in the methods that have both. The methods disagree on it if two put it in opposite orders, each by more than any stated margin, and it's otherwise too close to tell if one is within that margin. Signs are counted likewise. A percentage is null where the mean size is within the margin. Agreement between methods doesn't show that they're right.", "quantities": [{"quantity": "activation energy in the easiest direction, in eV", "methods_and_checks": ["r²SCAN forms and saddles in the DFT code, from a learned potential's search, with the other methods as single points on those structures, scaled to their own lattices. They're at 0 K, with one defect in a small periodic cell. Each activation energy counts from the lowest state in its own cell, so a boundary that binds the mover can have a higher one than the crystal and still carry more. H, B, C, N and O were made to travel only as interstitials. This sort missed its lab check, of activation energies in metals. Differences between guests in one metal were off by 0.41 eV, or 148% of their measured size. Differences between metals' self-diffusion were off by 0.50 eV, or 54% of their measured size. Most guests' measurements are of the triple product, which includes segregation, and were compared with the route's top over the guest in the perfect crystal. The median of three of our higher-energy boundaries stood for a polycrystal. Each was taken in its easiest direction, though a real polycrystal needs the harder ones too."], "members": [{"member": "Σ11 (113)[1-10] symmetric tilt boundary", "r²SCAN": 1.0, "PBEsol": 1.16, "RPBE": 0.8}, {"member": "Σ9 (221)[1-10] symmetric tilt boundary", "r²SCAN": 0.54, "PBEsol": 0.59, "RPBE": 0.4}, {"member": "Σ5 (310)[001] symmetric tilt boundary", "r²SCAN": 0.41, "PBEsol": 0.45, "RPBE": 0.36}, {"member": "Σ5 (210)[001] symmetric tilt boundary", "note": "For S in place of Ag, with one Ag vacancy, at the boundary: in this narrow cell it can travel through its periodic image, by a closed row of displaced atoms or by leaving a part of itself behind, which is no lone defect's route. Such forms, and the hops whose proposed paths do so, were set aside. ", "r²SCAN": 0.55, "PBEsol": 0.64, "RPBE": 0.42}], "agreement": {"margin": 0.05, "all methods": {"on_each_member's_sign": {"agree": 4, "disagree": 0}, "on_each_pair's_order": {"agree": 4, "disagree": 0, "too_close_to_tell": 2}}, "PBEsol against r²SCAN": {"on_each_member's_sign": {"agree": 4, "disagree": 0}, "on_each_pair's_order": {"agree": 5, "disagree": 0, "too_close_to_tell": 1}, "mean_difference": 0.085, "mean_absolute_difference_as_percent_of_the_mean_size": 13.6, "mean_absolute_difference_in_changes_between_members_as_percent_of_their_mean_size": 22.5}, "RPBE against r²SCAN": {"on_each_member's_sign": {"agree": 4, "disagree": 0}, "on_each_pair's_order": {"agree": 4, "disagree": 0, "too_close_to_tell": 2}, "mean_difference": -0.13, "mean_absolute_difference_as_percent_of_the_mean_size": 20.8, "mean_absolute_difference_in_changes_between_members_as_percent_of_their_mean_size": 25.8}}}, {"quantity": "segregation energy of the lowest state, in eV (negative where it's bound)", "methods_and_checks": ["r²SCAN forms and saddles in the DFT code, from a learned potential's search, with the other methods as single points on those structures, scaled to their own lattices. They're at 0 K, with one defect in a small periodic cell. Each activation energy counts from the lowest state in its own cell, so a boundary that binds the mover can have a higher one than the crystal and still carry more. H, B, C, N and O were made to travel only as interstitials. This sort missed its lab check, of activation energies in metals. Differences between guests in one metal were off by 0.41 eV, or 148% of their measured size. Differences between metals' self-diffusion were off by 0.50 eV, or 54% of their measured size. Most guests' measurements are of the triple product, which includes segregation, and were compared with the route's top over the guest in the perfect crystal. The median of three of our higher-energy boundaries stood for a polycrystal. Each was taken in its easiest direction, though a real polycrystal needs the harder ones too."], "members": [{"member": "Σ11 (113)[1-10] symmetric tilt boundary", "r²SCAN": -0.09, "PBEsol": -0.14, "RPBE": -0.08}, {"member": "Σ9 (221)[1-10] symmetric tilt boundary", "r²SCAN": -0.39, "PBEsol": -0.44, "RPBE": -0.35}, {"member": "Σ5 (310)[001] symmetric tilt boundary", "r²SCAN": -0.56, "PBEsol": -0.59, "RPBE": -0.51}, {"member": "Σ5 (210)[001] symmetric tilt boundary", "note": "For S in place of Ag, with one Ag vacancy, at the boundary: in this narrow cell it can travel through its periodic image, by a closed row of displaced atoms or by leaving a part of itself behind, which is no lone defect's route. Such forms, and the hops whose proposed paths do so, were set aside. ", "r²SCAN": -0.57, "PBEsol": -0.64, "RPBE": -0.51}], "agreement": {"margin": 0.05, "all methods": {"on_each_member's_sign": {"agree": 4, "disagree": 0}, "on_each_pair's_order": {"agree": 5, "disagree": 0, "too_close_to_tell": 1}}, "PBEsol against r²SCAN": {"on_each_member's_sign": {"agree": 4, "disagree": 0}, "on_each_pair's_order": {"agree": 5, "disagree": 0, "too_close_to_tell": 1}, "mean_difference": -0.05, "mean_absolute_difference_as_percent_of_the_mean_size": 12.4, "mean_absolute_difference_in_changes_between_members_as_percent_of_their_mean_size": 7.5}, "RPBE against r²SCAN": {"on_each_member's_sign": {"agree": 4, "disagree": 0}, "on_each_pair's_order": {"agree": 5, "disagree": 0, "too_close_to_tell": 1}, "mean_difference": 0.04, "mean_absolute_difference_as_percent_of_the_mean_size": 9.9, "mean_absolute_difference_in_changes_between_members_as_percent_of_their_mean_size": 9.9}}}, {"quantity": "activation energy in the easiest direction less the perfect crystal's, in eV", "methods_and_checks": ["r²SCAN forms and saddles in the DFT code, from a learned potential's search, with the other methods as single points on those structures, scaled to their own lattices. They're at 0 K, with one defect in a small periodic cell. Each activation energy counts from the lowest state in its own cell, so a boundary that binds the mover can have a higher one than the crystal and still carry more. H, B, C, N and O were made to travel only as interstitials. This sort missed its lab check, of activation energies in metals. Differences between guests in one metal were off by 0.41 eV, or 148% of their measured size. Differences between metals' self-diffusion were off by 0.50 eV, or 54% of their measured size. Most guests' measurements are of the triple product, which includes segregation, and were compared with the route's top over the guest in the perfect crystal. The median of three of our higher-energy boundaries stood for a polycrystal. Each was taken in its easiest direction, though a real polycrystal needs the harder ones too."], "members": [{"member": "Σ11 (113)[1-10] symmetric tilt boundary", "r²SCAN": -0.15, "PBEsol": -0.23, "RPBE": -0.1}, {"member": "Σ9 (221)[1-10] symmetric tilt boundary", "r²SCAN": -0.6, "PBEsol": -0.79, "RPBE": -0.5}, {"member": "Σ5 (310)[001] symmetric tilt boundary", "r²SCAN": -0.74, "PBEsol": -0.94, "RPBE": -0.54}, {"member": "Σ5 (210)[001] symmetric tilt boundary", "note": "For S in place of Ag, with one Ag vacancy, at the boundary: in this narrow cell it can travel through its periodic image, by a closed row of displaced atoms or by leaving a part of itself behind, which is no lone defect's route. Such forms, and the hops whose proposed paths do so, were set aside. ", "r²SCAN": -0.59, "PBEsol": -0.74, "RPBE": -0.47}], "agreement": {"margin": 0.05, "all methods": {"on_each_member's_sign": {"agree": 4, "disagree": 0}, "on_each_pair's_order": {"agree": 4, "disagree": 0, "too_close_to_tell": 2}}, "PBEsol against r²SCAN": {"on_each_member's_sign": {"agree": 4, "disagree": 0}, "on_each_pair's_order": {"agree": 5, "disagree": 0, "too_close_to_tell": 1}, "mean_difference": -0.155, "mean_absolute_difference_as_percent_of_the_mean_size": 29.8, "mean_absolute_difference_in_changes_between_members_as_percent_of_their_mean_size": 22.5}, "RPBE against r²SCAN": {"on_each_member's_sign": {"agree": 4, "disagree": 0}, "on_each_pair's_order": {"agree": 4, "disagree": 0, "too_close_to_tell": 2}, "mean_difference": 0.117, "mean_absolute_difference_as_percent_of_the_mean_size": 22.6, "mean_absolute_difference_in_changes_between_members_as_percent_of_their_mean_size": 26.4}}}, {"quantity": "activation energy of that mover's dilute flux in the easiest direction less the perfect crystal's, in eV (with the segregation energy counted)", "methods_and_checks": ["r²SCAN forms and saddles in the DFT code, from a learned potential's search, with the other methods as single points on those structures, scaled to their own lattices. They're at 0 K, with one defect in a small periodic cell. Each activation energy counts from the lowest state in its own cell, so a boundary that binds the mover can have a higher one than the crystal and still carry more. H, B, C, N and O were made to travel only as interstitials. This sort missed its lab check, of activation energies in metals. Differences between guests in one metal were off by 0.41 eV, or 148% of their measured size. Differences between metals' self-diffusion were off by 0.50 eV, or 54% of their measured size. Most guests' measurements are of the triple product, which includes segregation, and were compared with the route's top over the guest in the perfect crystal. The median of three of our higher-energy boundaries stood for a polycrystal. Each was taken in its easiest direction, though a real polycrystal needs the harder ones too."], "members": [{"member": "Σ11 (113)[1-10] symmetric tilt boundary", "r²SCAN": -0.24, "PBEsol": -0.36, "RPBE": -0.18}, {"member": "Σ9 (221)[1-10] symmetric tilt boundary", "r²SCAN": -0.99, "PBEsol": -1.23, "RPBE": -0.85}, {"member": "Σ5 (310)[001] symmetric tilt boundary", "r²SCAN": -1.3, "PBEsol": -1.53, "RPBE": -1.05}, {"member": "Σ5 (210)[001] symmetric tilt boundary", "note": "For S in place of Ag, with one Ag vacancy, at the boundary: in this narrow cell it can travel through its periodic image, by a closed row of displaced atoms or by leaving a part of itself behind, which is no lone defect's route. Such forms, and the hops whose proposed paths do so, were set aside. ", "r²SCAN": -1.16, "PBEsol": -1.39, "RPBE": -0.98}], "agreement": {"margin": 0.05, "all methods": {"on_each_member's_sign": {"agree": 4, "disagree": 0}, "on_each_pair's_order": {"agree": 6, "disagree": 0}}, "PBEsol against r²SCAN": {"on_each_member's_sign": {"agree": 4, "disagree": 0}, "on_each_pair's_order": {"agree": 6, "disagree": 0}, "mean_difference": -0.205, "mean_absolute_difference_as_percent_of_the_mean_size": 22.2, "mean_absolute_difference_in_changes_between_members_as_percent_of_their_mean_size": 10.7}, "RPBE against r²SCAN": {"on_each_member's_sign": {"agree": 4, "disagree": 0}, "on_each_pair's_order": {"agree": 6, "disagree": 0}, "mean_difference": 0.157, "mean_absolute_difference_as_percent_of_the_mean_size": 17.1, "mean_absolute_difference_in_changes_between_members_as_percent_of_their_mean_size": 18.2}}}]}